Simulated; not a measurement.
{"material": "amorphous Ge₂₃Sb₂₂Se₃₅.₈Te₁₉.₂", "family": "chalcogenide glasses", "design": {"Ge": 23, "As": 0, "Sb": 22, "Si": 0, "Ga": 0, "chalcogens": {"Se": 65, "Te": 35}}, "nominal_atomic_percent": {"Ge": 23, "Sb": 22, "Se": 35.75, "Te": 19.25}, "method": "One small cell of this glass, which a learned potential quenched from the melt. r²SCAN-D3 in the DFT code relaxed the atoms without spin, in a cell whose volume the potential had set, and HSE06 was run on the result. A gap lies between a cell's highest filled and lowest empty levels at Γ. The gap without tail states leaves about four orbitals per hundred atoms out of each band. The formation energy is from the elements' crystals, with no correction. The quench is many orders of magnitude faster than any real melt's, and the glass has no hydrogen or pores, so a deposited film may be denser or lighter. This composition may crystallise or unmix when it is really melted. In tests r²SCAN-D3 lowered the potential's resting cells by 20 to 75 meV/atom, so the potential's structures are approximate.", "check_against_measurements": "None of these values has been checked against measurements.", "atoms_in_the_cell": {"Ge": 19, "Sb": 18, "Se": 29, "Te": 16}, "shows_crystalline_order": false, "formation_energy_ev_per_atom": -0.093, "r2scan_gap_ev": 0.694, "r2scan_gap_without_tail_states_ev": 1.419, "hse06_gap_ev": 0.949, "hse06_gap_without_tail_states_ev": 1.749, "relaxation": {"converged": true, "steps": 33, "energy_change_ev": -2.912, "largest_force_left_ev_per_angstrom": 0.036}, "structure_from_the_learned_potential": {"cubic_cell_side_angstrom": 13.663, "positions_angstrom": {"Ge": [[2.366, 0.951, 1.316], [0.424, 4.181, 0.821], [8.342, 5.408, 2.005], [8.695, 2.645, 3.132], [8.407, 9.588, 9.898], [7.896, 1.375, 11.002], [2.079, 3.907, 6.925], [13.639, 1.24, 6.704], [5.059, 4.184, 4.463], [13.519, 0.52, 12.337], [7.146, 8.956, 1.906], [0.51, 8.391, 8.265], [10.404, 1.929, 8.165], [0.061, 10.125, 0.676], [10.731, 7.161, 8.078], [8.104, 12.1, 13.248], [3.468, 10.382, 9.895], [12.667, 2.149, 3.482], [12.798, 7.389, 3.317]], "Sb": [[9.175, 5.174, 9.198], [5.869, 11.763, 4.717], [8.775, 3.786, 6.671], [0.943, 10.708, 11.346], [6.379, 2.342, 7.553], [10.037, 2.129, 12.569], [10.51, 13.115, 2.316], [2.527, 3.138, 10.928], [3.117, 6.793, 10.491], [6.472, 6.593, 12.444], [1.769, 9.862, 4.302], [4.453, 12.423, 12.803], [10.523, 8.065, 13.346], [2.931, 0.693, 4.94], [6.733, 8.443, 6.701], [2.716, 6.981, 1.706], [9.865, 11.233, 5.94], [12.118, 11.065, 9.831]], "Se": [[10.399, 1.129, 4.351], [0.419, 13.473, 4.841], [6.118, 6.637, 1.453], [0.324, 13.42, 0.878], [4.162, 8.924, 11.749], [3.443, 13.046, 2.719], [1.935, 2.97, 2.496], [0.103, 2.931, 12.185], [11.126, 3.42, 9.895], [12.899, 6.658, 7.221], [12.995, 9.93, 3.308], [7.187, 7.497, 9.293], [3.215, 5.086, 12.546], [13.28, 10.482, 7.58], [10.831, 8.648, 10.045], [5.559, 9.203, 4.216], [11.266, 13.526, 11.972], [2.052, 1.57, 7.846], [4.732, 4.364, 6.986], [11.349, 10.541, 13.617], [6.133, 11.977, 1.068], [8.69, 0.435, 8.957], [8.885, 11.44, 3.51], [12.026, 0.139, 7.988], [3.997, 1.319, 13.283], [8.71, 1.051, 1.109], [1.362, 13.317, 10.76], [6.644, 12.89, 11.295], [1.407, 4.787, 9.18]], "Te": [[7.292, 11.305, 7.235], [9.708, 7.787, 2.396], [12.813, 3.554, 5.812], [11.604, 4.016, 1.821], [1.78, 6.98, 4.428], [9.59, 8.365, 5.956], [2.996, 9.784, 1.711], [6.272, 3.299, 10.308], [7.32, 5.666, 4.859], [3.665, 12.111, 6.497], [0.415, 7.689, 10.867], [3.141, 8.487, 7.83], [7.864, 9.179, 12.644], [6.332, 1.724, 4.336], [8.94, 5.23, 12.858], [13.642, 7.262, 0.685]]}}, "structure_relaxed_by_dft": {"cubic_cell_side_angstrom": 13.663, "positions_angstrom": {"Ge": [[2.161, 0.665, 1.562], [0.454, 3.997, 0.99], [8.48, 5.235, 1.622], [8.544, 3.481, 3.949], [8.31, 9.282, 9.705], [7.665, 1.714, 10.878], [1.938, 3.82, 7.002], [13.497, 0.97, 6.839], [4.978, 4.867, 4.628], [13.22, 0.42, 12.396], [7.092, 8.627, 1.779], [0.587, 8.303, 8.37], [10.269, 1.866, 7.935], [0.194, 9.964, 0.894], [10.625, 7.126, 8.0], [7.88, 12.524, 13.177], [3.574, 10.167, 10.163], [12.406, 1.859, 3.638], [12.874, 7.304, 3.65]], "Sb": [[9.327, 5.085, 9.416], [6.294, 12.115, 4.244], [8.662, 4.12, 6.665], [1.195, 10.126, 11.634], [6.188, 2.595, 7.448], [9.941, 2.338, 12.309], [10.128, 0.234, 1.792], [2.403, 2.841, 11.024], [3.1, 6.446, 10.526], [6.578, 6.591, 11.941], [2.156, 9.651, 4.381], [4.3, 12.543, 12.811], [10.552, 8.255, 13.235], [2.933, 0.485, 5.18], [7.721, 9.36, 6.69], [2.676, 6.726, 1.657], [10.516, 11.762, 4.772], [12.596, 11.179, 10.231]], "Se": [[9.851, 1.271, 4.163], [0.526, 13.112, 5.16], [6.198, 6.349, 1.448], [0.148, 13.217, 0.886], [4.138, 8.477, 11.957], [3.099, 12.622, 2.911], [1.718, 2.604, 2.806], [0.008, 2.769, 12.382], [11.166, 3.135, 9.867], [12.981, 6.699, 7.19], [13.282, 9.807, 3.701], [7.117, 7.103, 9.372], [3.062, 4.79, 12.63], [13.591, 10.543, 7.921], [10.721, 8.628, 9.97], [6.413, 9.428, 4.312], [10.96, 13.524, 11.993], [2.034, 1.393, 7.806], [4.483, 4.561, 7.111], [11.587, 10.552, 0.083], [5.972, 11.891, 0.942], [8.314, 0.611, 8.921], [9.09, 11.573, 2.572], [11.73, 13.537, 7.948], [3.766, 1.317, 13.604], [8.043, 1.27, 0.664], [0.852, 13.13, 10.699], [6.322, 13.199, 11.195], [1.228, 4.466, 9.308]], "Te": [[8.209, 12.239, 6.341], [9.716, 7.678, 2.311], [12.572, 3.278, 5.992], [11.557, 3.663, 1.812], [1.954, 6.746, 4.438], [10.372, 9.053, 5.897], [3.377, 9.416, 1.797], [5.826, 3.464, 10.312], [7.268, 6.212, 5.323], [4.447, 12.173, 6.462], [0.41, 7.497, 10.932], [3.171, 8.445, 8.001], [7.829, 9.24, 12.54], [6.1, 2.363, 4.184], [9.088, 5.29, 12.478], [13.543, 7.158, 0.889]]}}, "run_times": ["a learned potential's quench at 0.5 K/ps in LAMMPS, 4 melts to a run, 4 runs (400 atoms): 6,429 to 6,613 s each on 4 vCPUs (AMD EPYC).", "a learned potential's quench of 6 small cells in LAMMPS (82 atoms): 292 s on 4 vCPUs (AMD EPYC).", "r²SCAN-D3 relaxation, 6 runs (80 to 83 atoms): 157 to 565 s each on 16 vCPUs (AMD EPYC).", "r²SCAN-D3 single point, 6 runs (80 to 83 atoms): 9 to 19 s each on 16 vCPUs (AMD EPYC).", "HSE06 single point, 6 runs (80 to 83 atoms): 44 to 93 s each on 16 vCPUs (AMD EPYC, Intel Xeon)."]}